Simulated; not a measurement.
{"series": "Local modes of N on a site of O paired with another defect, in rutile GeO₂", "what_changes": "the partner, with the pair's charge", "about": "These values are gathered from the members' own records, and the series may have further members that aren't given here. A pair of members is compared in the methods that have both. The methods disagree on it if two put it in opposite orders, each by more than any stated margin, and it's otherwise too close to tell if one is within that margin. Signs are counted likewise. A percentage is null where the mean size is within the margin. Agreement between methods doesn't show that they're right.", "quantities": [{"quantity": "the harmonic wavenumber of the highest local vibrational mode of the defect's light atoms and their neighbours, in cm⁻¹", "methods_and_checks": ["Plane-wave PAW DFT in VASP, by finite displacements, in cells of 64 to 224 sites. Each method relaxes the defect itself, on one fixed lattice. A mode counts as local only outside the host's phonon bands, so a defect with none may still vibrate faster than one whose mode lies in a gap between them. Another method's value is for the mode that is highest in r²SCAN, though it may not be that method's own highest. It's r²SCAN's value times their ratio, which may be from a smaller cell or fewer k-points. A small v is a vacancy. For modes of heavier atoms, r²SCAN passed a check against 45 measured lines in semiconductors, with none in an oxide. It found no mode for one. Its harmonic values of the rest were 2.0% off on average and 9% at worst, and its changes between defects in one host were 8% off, with the right sign in 269 of the 270 that were over 3%. HSE06 was about 2% off, and PBEsol and RPBE 3 to 4% too low."], "members": [{"member": "N_O–v_O(+1)", "note": "In r²SCAN it lies 9% above the host's phonon bands. The light atom with the largest share is N (86%), which is nearest to Ge at 1.79 Å and Ge at 1.79 Å.", "r²SCAN": 938.0, "HSE06": 949.0, "PBEsol": 922.0, "RPBE": 932.0}, {"member": "N_O–v_O(+4)", "note": "In r²SCAN it lies 44% above the host's phonon bands. The light atom with the largest share is N (52%), which is nearest to O at 1.31 Å and Ge at 1.79 Å.", "r²SCAN": 1247.0, "HSE06": 1365.0, "PBEsol": 1203.0, "RPBE": 1188.0}, {"member": "N_O–v_O(-1)", "note": "In r²SCAN it lies 12% above the host's phonon bands. The light atom with the largest share is N (82%), which is nearest to Ge at 1.80 Å and Ge at 1.84 Å.", "r²SCAN": 970.0, "HSE06": 977.0, "PBEsol": 948.0, "RPBE": 960.0}, {"member": "N_O–N_O(+2)", "note": "In r²SCAN it lies 87% above the host's phonon bands. The light atom with the largest share is N (53%), which is nearest to N at 1.23 Å and Ge at 1.87 Å.", "r²SCAN": 1612.0, "HSE06": 1713.0, "PBEsol": 1592.0, "RPBE": 1558.0}, {"member": "N_O–N_O(-1)", "note": "In r²SCAN it lies 10% above the host's phonon bands. The light atom with the largest share is N (78%), which is nearest to Ge at 1.84 Å and Ge at 1.85 Å.", "r²SCAN": 952.0, "HSE06": 984.0, "PBEsol": 912.0, "RPBE": 929.0}, {"member": "F_O–N_O(0)", "note": "In r²SCAN it lies 6% above the host's phonon bands, but so near them that the longest longitudinal optical waves, which the cell lacks, may reach it. The light atom with the largest share is N (82%), which is nearest to Ge at 1.80 Å and Ge at 1.80 Å.", "r²SCAN": 915.0, "HSE06": 917.0, "PBEsol": 898.0, "RPBE": 914.0}, {"member": "Al_Ge–N_O(+4)", "note": "In r²SCAN it lies 46% above the host's phonon bands. The light atom with the largest share is N (51%), which is nearest to O at 1.26 Å and O at 1.27 Å.", "r²SCAN": 1258.0, "HSE06": 1364.0, "PBEsol": 1224.0, "RPBE": 1213.0}, {"member": "Ga_Ge–N_O(+4)", "note": "In r²SCAN it lies 47% above the host's phonon bands. The light atom with the largest share is N (52%), which is nearest to O at 1.26 Å and O at 1.28 Å.", "r²SCAN": 1272.0, "HSE06": 1379.0, "PBEsol": 1240.0, "RPBE": 1232.0}, {"member": "As_Ge–N_O(0)", "note": "In r²SCAN it lies 13% above the host's phonon bands. The light atom with the largest share is N (83%), which is nearest to As at 1.78 Å and Ge at 1.84 Å.", "r²SCAN": 974.0, "HSE06": 980.0, "PBEsol": 952.0, "RPBE": 968.0}], "agreement": {"margin": 10.0, "all methods": {"on_each_member's_sign": {"agree": 9, "disagree": 0}, "on_each_pair's_order": {"agree": 31, "disagree": 0, "too_close_to_tell": 5}}, "HSE06 against r²SCAN": {"on_each_member's_sign": {"agree": 9, "disagree": 0}, "on_each_pair's_order": {"agree": 32, "disagree": 0, "too_close_to_tell": 4}, "mean_difference": 54.4, "mean_absolute_difference_as_percent_of_the_mean_size": 4.8, "mean_absolute_difference_in_changes_between_members_as_percent_of_their_mean_size": 22.5}, "PBEsol against r²SCAN": {"on_each_member's_sign": {"agree": 9, "disagree": 0}, "on_each_pair's_order": {"agree": 34, "disagree": 0, "too_close_to_tell": 2}, "mean_difference": -27.4, "mean_absolute_difference_as_percent_of_the_mean_size": 2.4, "mean_absolute_difference_in_changes_between_members_as_percent_of_their_mean_size": 4.7}, "RPBE against r²SCAN": {"on_each_member's_sign": {"agree": 9, "disagree": 0}, "on_each_pair's_order": {"agree": 34, "disagree": 0, "too_close_to_tell": 2}, "mean_difference": -27.1, "mean_absolute_difference_as_percent_of_the_mean_size": 2.4, "mean_absolute_difference_in_changes_between_members_as_percent_of_their_mean_size": 10.3}}}]}